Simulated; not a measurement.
{"film": "amorphous In–Ga–Zn oxide (In:Ga:Zn = 2:1:1)", "defect": "one H in an oxygen vacancy", "series": "Single H atoms in oxygen vacancies in amorphous In–Ga–Zn oxide (In:Ga:Zn = 2:1:1), from site to site", "method": "Plane-wave PAW DFT in our DFT code, at the one k-point (¼, ¼, ¼) and at the film's own fixed lattice. r²SCAN found the structures, with the middle of a smooth cutoff at 330 eV in the searches and then at 540 eV. HSE06, DD-PBE0 and HISS are single points at those structures, at 510 eV. DD-PBE0 has 1/ε∞ = 0.267 of exact exchange, by the film's calculated ε∞, and HISS is a double range-separated hybrid. An even number of electrons was relaxed without spin, and then tested for a lower magnetic state in r²SCAN, but in the hybrids only at saddles with a narrow gap. \"HSE06, relaxed\" is no single point, but has each structure converged again in HSE06. At each charge DFT relaxed starting structures about the site, and for a full shell that stayed there a learned potential proposed more. The lowest form at the site was taken, which needn't be the lowest in the cell. Where hops were searched, it then settled, step by step, into any lower minimum that it reaches with its electrons kept, either over less than 0.2 eV or, if that minimum is no hop away, by a way no higher than its lowest hop. Values are for the settled form unless they say otherwise. Only forms with the H on metal were searched, and a hydroxyl beside trapped electrons may lie lower. Further electrons count as the defect's if a metal within 4.2 Å of the H has a good share of them, so their trap may be a new bond beside it. Some starts at −1 moved metals or an O by 1 to 3 Å to make room for one, and how fast such a form arises is unknown. The learned potential followed up only the first round of those starts, and only where that gave a new or lower form. A hop moves an O or H by over 1.5 Å to another site, or changes what an H is bonded to. It keeps any trapped electrons at every minimum and saddle on its way, and in r²SCAN has a barrier back of at least 0.15 eV. Its barrier is r²SCAN's highest saddle over the start, with no zero-point energy or correction for images. Where it has several, those within 0.1 eV of that one were tested too, and some lower ones, as where its prefactor is large. Its rate adds the waiting time over any of them that lengthens the wait by a quarter or more in some method. An untested one may still be the slowest. A rate is along that one way, and counts no time in any minimum but the start. A hop's end may fall further. A single hop may be undone, so these aren't the activation energies of diffusion. Climbing-image nudged elastic bands (NEBs) ran towards the likeliest neighbouring minima. A saddle was sought at each hump, and any that converged was relaxed down both sides, until saddles, or NEBs with no hump, joined the two ends, or a few rounds had run. The lowest hops found are given, with each sort of end in turn. Rates are from harmonic transition-state theory with quantum modes and no thermal expansion, times Skodje and Truhlar's tunnelling factor for a parabolic barrier. A prefactor is one saddle's rate divided by exp(−barrier/kT), so it includes the zero-point energy, which the barrier leaves out. Every method's rate has r²SCAN's prefactor, in which any other mode within 15 cm⁻¹ of zero counts as 15. The modes are the whole cell's, at the lower cutoff. Structures and charges are r²SCAN's. In, Ga and Zn count as bonded to O within 2.65, 2.35 and 2.5 Å, and to H within 2.45, 2.2 and 2.25. A bond to O is broken or made if it passes that by 0.15 Å on both sides. Coordinates are in Å from the O, the vacant site, the H or the middle of two H.", "film's_making": "The film is modelled by 8 cubic, periodic and stoichiometric cells of 171 atoms, with no surface and no hydrogen of their own. A learned potential cooled each from a melt, at 10 K/ps from 1,900 to 700 K, at no pressure. r²SCAN relaxed the cells to zero pressure, though a cube keeps a shear stress of about 1 GPa, and aged them: it put a vacancy (neutral, and +2) or a proton at each O, or a hydride beside each metal atom, relaxed, undid that and relaxed again, and kept any form that was over 0.04 eV lower with no O–O or metal–metal bond. A wider search can still find lower ones. A sputtered or ALD film isn't made so, and its structure may differ.", "known_errors": "At 34 sites r²SCAN's search was repeated with twice the effort and another seed. Of their 50 lowest barriers, 37 stayed within 0.05 eV. The rest moved by a median of 24%, and three several-fold, mostly as the defect began in another form. At the full cutoff and with opposite finite differences, 12 hops' r²SCAN prefactors moved by 0.08 of a decade (root mean square; 20%), but the harmonic approximation itself wasn't tested. Converged again in cells eight times as large, in r²SCAN at the lower cutoff, 61 barriers moved by 0.10 eV (root mean square; 12% of their mean), and most where the defect rearranges the film widely. Nine more had saddles whose filled level lay over r²SCAN's conduction edge or within 0.3 eV of it, and at least four of those ionised. Even with their electrons kept at the defect, the nine fell by 25% on average (17% in HSE06 at those structures), and two by over 75%. At the same structures, 31 r²SCAN barriers differed in VASP by 0.05 eV (root mean square; 6%). Against the RPA at the same structures, 36 barriers of defects with H were on average 12% lower in r²SCAN, and 7 to 8% in HSE06 and DD-PBE0, while HISS's scattered by 12%. For 24 of bare vacancies, the root mean square difference was 5% in HSE06 and DD-PBE0, 10% in r²SCAN and 14% in HISS.", "lab_check": "We found no measured barrier or rate that is known to be this defect's, so these values are unchecked. Models of films' anneals and transistors' drift that were built on like calculations have missed their tests against measurements.", "cell": {"atoms": "In36 Ga18 Zn18 O99", "side_Å": 13.0, "film's_density_g/cm³": 6.1}, "site": "cell 4, site 132 (InGaZn2), an O that was chosen at random, apart from its cell's others", "charges": [{"charge": "+1", "start": {"vacant_O_site_in_the_perfect_film": {"its_metals_(and_how_many_O_each_has)": "Ga at 1.87 Å (4 O), Zn at 2.00 Å (4 O), In at 2.06 Å (5 O), Zn at 2.09 Å (5 O)", "Bader_charge_e": -1.3, "electron's_potential_energy_over_the_mean_at_O_eV": -0.34}, "hydrogen_is": "H on metal", "hydrogen": [{"nearest_O_Å": 2.615, "its_metals": "Zn at 1.70 Å (4 O), In at 1.82 Å (5 O)", "Bader_charge_e": -0.43}]}, "search": "48 relaxations at neighbouring places, 24 NEBs and 30 saddles", "ionising": "It can give electrons to the conduction band, as it becomes a hydroxyl. In r²SCAN the lowest such way found has its top 1.34 eV over the start. That is only an upper bound, and has no rate, since the band lies well over its true edge at this k-point.", "hops": [{"hop": "from H on metal to a hydroxyl", "saddles_on_the_way": 1, "H_moves_Å": [1.89], "film's_change": {"furthest_move": "O by 1.33 Å", "move_over_0.5_Å": "6 O and 1 Ga", "bonds_broken": "4 In–O, 1 Ga–O and 1 Zn–O", "bonds_made": "4 In–O and 1 Ga–O"}, "saddle": {"its_unstable_mode_moves_most": "H", "hydrogen": [{"nearest_O_Å": 1.396, "next_O_Å": 2.91, "between_those_O_Å": 3.11, "nearest_O's_metals": "Ga at 1.90 Å (5 O), In at 2.26 Å (6 O), In at 2.27 Å (6 O)", "its_metals": "Zn at 1.95 Å (3 O), In at 1.99 Å (4 O)", "Bader_charge_e": -0.05}], "atoms_within_3.5_Å_of_the_moving_H_xyz": "H 0.00 0.00 0.00; O -0.05 -1.36 0.31; Zn -0.85 1.61 0.72; In 1.17 0.71 -1.44; Ga -1.54 -1.62 -0.84; In 2.08 -1.41 1.09; O 1.66 0.22 2.38; O -2.81 -0.79 0.17; O 2.97 -0.11 -0.34; O -1.58 0.80 2.46; Zn -1.82 1.48 -1.97; O -2.05 -0.50 -2.34; O -2.55 1.90 -0.25; O 0.33 2.97 1.46; O -0.16 1.61 -3.01; In 0.01 -0.39 3.40; O 2.01 -0.72 -2.71; Ga -2.77 -0.76 2.00", "imaginary_wavenumber_cm⁻¹": 1234}, "end": {"hydrogen_is": "a hydroxyl", "hydrogen": [{"nearest_O_Å": 0.972, "next_O_Å": 2.46, "between_those_O_Å": 3.05, "nearest_O's_metals": "Ga at 1.96 Å (5 O), In at 2.36 Å (6 O), In at 2.50 Å (6 O)", "Bader_charge_e": 0.54}], "trapped_electrons": {"of_the_highest_filled_level": "In with 4 O has 18% (and gains 0.59 e), Zn with 3 O has 12% (and gains 0.34 e)", "closest_of_those_metals": "In–Zn at 2.98 Å, against 3.60 in the perfect film"}}, "end_over_the_start_eV": {"r²SCAN": 0.21, "HSE06": 0.14, "DD-PBE0": 0.18, "HISS": 0.37, "HSE06, relaxed": 0.12}, "barrier_eV": {"r²SCAN": 0.89, "HSE06": 0.97, "DD-PBE0": 1.0, "HISS": 1.21, "HSE06, relaxed": 0.97}, "barrier's_range_across_methods": {"eV": 0.32, "percent_of_their_mean": 32}, "zero-point_change_eV": -0.1, "rates": {"100 °C": {"prefactor_THz": 1900.0, "log10_of_the_rate_per_second": {"r²SCAN": 3.2, "HSE06": 2.2, "DD-PBE0": 1.8, "HISS": -1.1, "HSE06, relaxed": 2.2}, "range_in_decades": 4.3, "H's_rate_over_D's": 3.8}, "250 °C": {"prefactor_THz": 570.0, "log10_of_the_rate_per_second": {"r²SCAN": 6.1, "HSE06": 5.4, "DD-PBE0": 5.1, "HISS": 3.1, "HSE06, relaxed": 5.4}, "range_in_decades": 3.1, "H's_rate_over_D's": 2.2}, "400 °C": {"prefactor_THz": 360.0, "log10_of_the_rate_per_second": {"r²SCAN": 7.9, "HSE06": 7.3, "DD-PBE0": 7.1, "HISS": 5.5, "HSE06, relaxed": 7.3}, "range_in_decades": 2.4, "H's_rate_over_D's": 1.8}}}, {"hop": "from H on metal to a hydroxyl", "saddles_on_the_way": 1, "H_moves_Å": [1.99], "film's_change": {"furthest_move": "O by 0.42 Å", "bonds_broken": "1 In–O"}, "saddle": {"its_unstable_mode_moves_most": "H", "hydrogen": [{"nearest_O_Å": 1.483, "its_metals": "Zn at 1.89 Å (3 O), In at 2.11 Å (5 O)", "Bader_charge_e": -0.01}], "atoms_within_3.5_Å_of_the_moving_H_xyz": "H 0.00 0.00 0.00; O 0.63 -0.33 1.30; Zn -1.63 0.97 0.07; In 0.31 0.00 -2.08; O -0.79 -2.25 -0.10; O -0.45 2.33 0.85; In 1.30 -2.19 0.37; Zn 1.04 1.50 1.83; O 2.32 -0.88 -0.94; O -2.37 0.03 1.74; In -0.76 -1.13 2.64; O 2.36 1.96 0.43; O 1.34 1.92 -2.16; Ga -2.04 -2.30 -1.41", "imaginary_wavenumber_cm⁻¹": 1274}, "end": {"hydrogen_is": "a hydroxyl", "hydrogen": [{"nearest_O_Å": 0.979, "next_O_Å": 2.4, "between_those_O_Å": 2.92, "nearest_O's_metals": "Zn at 2.07 Å (4 O), In at 2.14 Å (5 O), In at 2.32 Å (6 O)", "Bader_charge_e": 0.54}], "trapped_electrons": {"of_the_highest_filled_level": "In with 4 O has 20% (and gains 0.69 e), Zn with 3 O has 12% (and gains 0.30 e)", "closest_of_those_metals": "In–Zn at 2.95 Å, against 3.60 in the perfect film"}}, "end_over_the_start_eV": {"r²SCAN": 0.21, "HSE06": 0.17, "DD-PBE0": 0.2, "HISS": 0.41, "HSE06, relaxed": 0.17}, "barrier_eV": {"r²SCAN": 1.17, "HSE06": 1.21, "DD-PBE0": 1.23, "HISS": 1.41, "HSE06, relaxed": 1.16}, "barrier's_range_across_methods": {"eV": 0.25, "percent_of_their_mean": 20}, "zero-point_change_eV": -0.06, "rates": {"100 °C": {"prefactor_THz": 350.0, "log10_of_the_rate_per_second": {"r²SCAN": -1.2, "HSE06": -1.8, "DD-PBE0": -2.1, "HISS": -4.5, "HSE06, relaxed": -1.2}, "range_in_decades": 3.3, "H's_rate_over_D's": 4.0}, "250 °C": {"prefactor_THz": 120.0, "log10_of_the_rate_per_second": {"r²SCAN": 2.8, "HSE06": 2.4, "DD-PBE0": 2.2, "HISS": 0.5, "HSE06, relaxed": 2.8}, "range_in_decades": 2.4, "H's_rate_over_D's": 2.2}, "400 °C": {"prefactor_THz": 77.0, "log10_of_the_rate_per_second": {"r²SCAN": 5.2, "HSE06": 4.8, "DD-PBE0": 4.6, "HISS": 3.3, "HSE06, relaxed": 5.2}, "range_in_decades": 1.9, "H's_rate_over_D's": 1.8}}}, {"hop": "from H on metal to a hydroxyl", "saddles_on_the_way": 1, "H_moves_Å": [2.13], "film's_change": {"furthest_move": "O by 1.17 Å", "move_over_0.5_Å": "4 O and 1 Zn", "bonds_broken": "1 In–O, 1 Ga–O and 2 Zn–O", "bonds_made": "2 In–O, 1 Ga–O and 1 Zn–O"}, "saddle": {"its_unstable_mode_moves_most": "H", "hydrogen": [{"nearest_O_Å": 1.503, "its_metals": "Zn at 1.71 Å (3 O), In at 2.14 Å (4 O)", "Bader_charge_e": -0.08}], "atoms_within_3.5_Å_of_the_moving_H_xyz": "H 0.00 0.00 0.00; O 0.11 1.07 1.06; Zn -1.45 -0.81 0.37; In 0.85 -1.11 -1.62; Zn 1.55 0.22 2.14; O 1.82 0.80 -1.85; In 1.65 2.22 -0.16; O -2.97 0.05 -0.60; O 1.44 -1.67 2.17; O 2.91 0.76 0.77; Zn -2.14 -0.32 -2.28; O -1.87 -1.11 2.29; O -0.25 -3.25 0.07; O -0.46 -0.22 -3.27; O 2.67 -1.93 -0.60; O -2.15 2.59 0.40; Zn 0.38 1.45 -3.07; In -1.27 2.30 2.26", "imaginary_wavenumber_cm⁻¹": 1201}, "end": {"hydrogen_is": "a hydroxyl", "hydrogen": [{"nearest_O_Å": 0.97, "next_O_Å": 2.25, "between_those_O_Å": 2.65, "nearest_O's_metals": "Zn at 2.03 Å (4 O), In at 2.23 Å (5 O), In at 2.37 Å (6 O)", "Bader_charge_e": 0.54}], "trapped_electrons": {"of_the_highest_filled_level": "In with 4 O has 18% (and gains 0.60 e), Zn with 3 O has 15% (and gains 0.43 e)", "closest_of_those_metals": "In–Zn at 2.80 Å, against 3.60 in the perfect film"}}, "end_over_the_start_eV": {"r²SCAN": 0.18, "HSE06": 0.14, "DD-PBE0": 0.17, "HISS": 0.34, "HSE06, relaxed": 0.14}, "barrier_eV": {"r²SCAN": 1.37, "HSE06": 1.47, "DD-PBE0": 1.51, "HISS": 1.76, "HSE06, relaxed": 1.47}, "barrier's_range_across_methods": {"eV": 0.39, "percent_of_their_mean": 26}, "zero-point_change_eV": -0.09, "rates": {"100 °C": {"prefactor_THz": 870.0, "log10_of_the_rate_per_second": {"r²SCAN": -3.6, "HSE06": -4.9, "DD-PBE0": -5.4, "HISS": -8.9, "HSE06, relaxed": -4.9}, "range_in_decades": 5.3, "H's_rate_over_D's": 3.4}, "250 °C": {"prefactor_THz": 300.0, "log10_of_the_rate_per_second": {"r²SCAN": 1.3, "HSE06": 0.3, "DD-PBE0": 0.0, "HISS": -2.5, "HSE06, relaxed": 0.3}, "range_in_decades": 3.8, "H's_rate_over_D's": 2.1}, "400 °C": {"prefactor_THz": 200.0, "log10_of_the_rate_per_second": {"r²SCAN": 4.0, "HSE06": 3.3, "DD-PBE0": 3.0, "HISS": 1.1, "HSE06, relaxed": 3.3}, "range_in_decades": 2.9, "H's_rate_over_D's": 1.8}}}]}], "note_on_the_runs": "A run of rough relaxations has up to four, with the time of all and the steps of the longest.", "run_times": ["rough r²SCAN relaxations of a search, in our DFT code, 15 runs (171 atoms): 398 to 638 s each on 8 vCPUs (AMD EPYC, Intel Xeon).", "rough r²SCAN bands, with their saddles and descents, in our DFT code, 24 runs (171 atoms): 166 to 2,357 s each on 8 vCPUs (AMD EPYC, Intel Xeon).", "r²SCAN saddle search and single point, in our DFT code, 4 runs (171 atoms): 293 to 343 s each on 8 vCPUs (AMD EPYC).", "single points in HSE06, DD-PBE0, HISS, with the search for lower states, in our DFT code, 6 runs (171 atoms): 41 to 61 s each on one H200.", "HSE06 saddle search and single point, in our DFT code, 3 runs (171 atoms): 36 to 57 s each on one H200.", "r²SCAN relaxation and single point, in our DFT code, 3 runs (171 atoms): 239 to 385 s each on 8 vCPUs (AMD EPYC).", "HSE06 relaxation and single point, in our DFT code, 3 runs (171 atoms): 27 to 34 s each on one H200.", "the whole cell's rough r²SCAN force constants, by finite differences, in our DFT code, 4 runs (171 atoms): 186 to 242 s each on one H200."]}